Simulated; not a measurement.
{"formula": "Na6MgS4", "space_group": "P6_3mc", "property": "effective masses", "method": {"name": "r²SCAN without spin–orbit coupling or phonons, as the bare bands' conductivity masses, averaged over each edge's carriers at 300 K", "program": "The DFT code and BoltzTraP2 26.3.1", "known_error": "In our tests against HSE06 with spin–orbit coupling, r²SCAN's mean masses were 8% off for the electrons of 12 semiconductors and 13% off for the holes of nine, which were mostly too light."}, "notes": ["A carrier's mass is the harmonic mean over directions.", "The distance to the next band is the least at one k-point, among the states within 0.1 eV of the edge.", "The remaining notes are on the crystal's structure and ground state.", "The gap in r²SCAN is typically 20 to 30% too narrow, by our tests."], "structure": {"cell": {"a": 9.001, "c": 6.933}, "sites": [["Na", "6c", 0.146, 0.854, 0], ["Na", "6c", 0.467, 0.533, 0.3301], ["Mg", "2b", "1/3", "2/3", 0.713], ["S", "2b", "1/3", "2/3", 0.0632], ["S", "6c", 0.1856, 0.8144, 0.6041]], "relaxed_in": "r²SCAN", "starting_structure": "a guess, made by putting other elements into another crystal's structure, and relaxing or resizing it with learned potentials"}, "values": {"electron_mass_mₑ": 0.32, "electron_masses_by_direction_mₑ": {"in the ab plane": 0.31, "along c": 0.34}, "electron_density_of_states_mass_mₑ": 0.31, "effective_density_of_conduction_states_at_300_K_per_cm3": 4.4e+18, "conduction_bottom_at": "Γ", "distance_to_the_next_conduction_band_eV": 1.27, "hole_mass_mₑ": 1.7, "hole_masses_by_direction_mₑ": {"in the ab plane": 4.7, "along c": 0.72}, "hole_density_of_states_mass_mₑ": 2.3, "effective_density_of_valence_states_at_300_K_per_cm3": 8.7e+19, "valence_top_at": "Γ", "distance_to_the_next_valence_band_eV": 0.08}, "ground_state": {"method": "r²SCAN", "program": "dft", "energy_above_hull_meV_per_atom": 0, "magnetic_order": "none"}, "run_times": {"this_property": ["r²SCAN single point with band energies, 5 runs (22 atoms, 36 k-points): from 10 s (bands at 20 k-points) to 65 s (bands at 320 k-points) on 16 vCPUs (Intel Xeon), summing to 3.1 min.", "r²SCAN single point with band energies (22 atoms, 36 k-points, bands at 6 k-points): 20 s on 4 vCPUs (Intel Xeon).", "BoltzTraP2, band interpolation and Boltzmann transport (22 atoms, 11 bands, 225 irreducible k-points): 7 s on 4 vCPUs (AMD EPYC).", "Together these used 52 vCPU-minutes."]}}